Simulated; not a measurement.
{"formula": "Sr8Rh3IrO16", "space_group": "I-4", "property": "magnetic ground state among collinear orders", "method": {"name": "r²SCAN", "program": "The DFT code, and the DFT code for spin–orbit coupling, in r²SCAN's locally collinear form", "known_error": "On oxides and halides that come out as metals without a U in our tests, it told rightly whether a magnet has a net moment or is an antiferromagnet in 25 of 44, and gave moments to 32 of 38 that have no magnetic order. Its competing phases and elements may have used any of our builds. Put on one zero, their energies agreed within 0.13 meV per atom in nine of ten, but about one magnetic run in fifty ended in another state."}, "notes": ["The moments are spins alone, and a site's is that within a sphere whose radius is about 0.4 of its atom's shortest bond. That holds only a third to three quarters of a 4d or 5d ion's spin.", "A label such as Rh1 counts that element's sites, in the structure's order.", "The values with spin–orbit coupling rest on a further run, with no atom moved and the spins started along c. All the others leave it out.", "Without a U, r²SCAN can turn an insulating oxide or halide with moments into a metal.", "The magnetic orders were compared without spin–orbit coupling, which is strong on Rh and Ir, and can change which is lowest.", "r²SCAN can give a metal moments that are too large, or that the real one lacks, and can choose the wrong order."], "caution": "Some of these results are doubtful; see the notes after them.", "structure": {"cell": {"a": 5.459, "c": 25.865}, "sites": [["Sr", "4e", 0, 0, 0.1746], ["Sr", "4e", 0, 0, 0.3254], ["Sr", "4f", 0, 0.5, 0.0735], ["Sr", "4f", 0, 0.5, 0.5727], ["Rh", "2a", 0, 0, 0], ["Rh", "2b", 0, 0, 0.5], ["Rh", "2c", 0, 0.5, 0.25], ["Ir", "2d", 0, 0.5, 0.75], ["O", "4e", 0, 0, 0.0799], ["O", "4e", 0, 0, 0.4201], ["O", "4f", 0, 0.5, 0.1695], ["O", "4f", 0, 0.5, 0.6718], ["O", "8g", 0.1926, 0.1981, 0.75], ["O", "8g", 0.201, 0.299, 0]], "relaxed_in": "r²SCAN", "starting_structure": "a guess, made by putting other elements into another crystal's structure, and relaxing or resizing it with learned potentials"}, "values": {"magnetic_order": "ferromagnetic", "kind_of_order_is_decided_in_this_method": false, "net_moment_μB_per_formula_unit": 4.0, "magnetisation_T": 0.12, "site_moments_μB": {"Rh1": 0.46, "Rh2": 0.46, "Rh3": 0.3, "Ir": 0.72, "O4": 0.07, "O5": 0.14, "O6": 0.13}, "spin_polarisation_at_fermi_level_percent": -100, "whole_band_gap_of_the_insulating_spin_eV": 1.08, "with_spin_orbit": {"sizes_of_spin_moments_μB": {"Rh": {"from": 0.22, "to": 0.45}, "Ir": 0.42}, "net_spin_moment_μB_per_formula_unit": 3.08}, "without_it_on_the_same_k_points": {"sizes_of_spin_moments_μB": {"Rh": {"from": 0.31, "to": 0.46}, "Ir": 0.73}, "net_spin_moment_μB_per_formula_unit": 4.0}, "list_of_orders": [{"order": "parallel spins", "energy_meV_per_magnetic_atom": 0}, {"order": "spins opposed in none of the Rh1–Rh2 pairs at 3.86 Å, half of the Rh1–Rh3 pairs at 7.02 Å and half of the Ir–Rh2 pairs at 7.02 Å", "energy_meV_per_magnetic_atom": 0.5}, {"order": "spins opposed in none of the Rh1–Rh2 pairs at 3.86 Å, all of the Rh1–Rh3 pairs at 7.02 Å and all of the Ir–Rh2 pairs at 7.02 Å", "energy_meV_per_magnetic_atom": 1.0}]}, "ground_state": {"method": "r²SCAN", "program": "The DFT code, and the DFT code for spin–orbit coupling, in r²SCAN's locally collinear form", "energy_above_hull_meV_per_atom": 0}, "notes_on_the_results": {"notes": ["By their coarse meshes of k-points, the list's energies can be several meV off.", "The polarisation is averaged over about 0.1 eV, and is negative since it favours the minority spin.", "The magnetic order is undecided, since the lowest states are too close to rank with confidence. One of them has a net moment of 0.5 μB per formula unit, and the values are for another. The pairs that O bridges at over 140° are Ir–O–Rh at 3.86 Å (155°); and Rh–O–Rh at 3.86 Å (158°).", "This is the lowest state found from 27 collinear starts. The list's distances and energies, per magnetic atom, are from rougher runs with fewer k-points, on the structure relaxed from parallel spins. The list leaves out further states, from +8.6 up. The atoms that count as magnetic here are 2/3 of the Rh and all of the Ir.", "The Rh and Ir ions lie on a symmetry axis and, by a rough count from the net moment, may have their d level partly filled. Uniform strains that split it led to no clearly lower state, but no run started from a Jahn–Teller distortion that alternates from ion to ion. So r²SCAN could have missed a gap that needs such a distortion, or an order of the orbitals or charges.", "It is a half-metal, with its gap in the majority spin.", "The run with the coupling was started afresh, and also from larger moments. The starts ended within 0.1 meV per atom of each other, and the first is given.", "With spin–orbit coupling, Ir's spin density can point many ways within each atom, and r²SCAN has no unique form for that. The run with it takes the locally collinear form, which follows the spin's direction at each point. The gap and Ir's spin can depend strongly on that choice, and on the code. The projected form, which is the DFT code's default and takes only the spin along one axis, tends to give narrower gaps, and the multicollinear form wider ones. None is known to be the most accurate.", "The integral of the spin density's size, whatever its direction, is 3.33 μB per formula unit with the coupling and 4.19 without it."]}}